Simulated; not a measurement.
{"reaction": "SiH(N(CH3)2)3 + HBr → SiHBr(N(CH3)2)2 + HN(CH3)2", "what": "Protolysis in the gas: the Br of HBr takes the place of N(CH3)2 on Si, and that leaves with its H.", "about": "One reaction of two uncharged molecules in the gas. The first is a precursor for atomic layer or chemical vapour deposition, a fragment of one or the product of its earlier exchanges, and the other a co-reactant, etchant, by-product or radical that it may meet. Such reactions run where doses overlap, and are only analogues of those on a surface. The reaction was listed by rule, so the same pair may react faster in another way, and its molecules may never have been made. Each is taken as a monomer, though some, such as BH3 and many of Al's, dimerise. Formulas show which atoms are joined, and no multiple bonds.", "method": {"program": "PySCF 2.15.1, in Gaussian basis sets with density fitting. Elements beyond Kr have scalar-relativistic core potentials, and lighter ones no relativity.", "search": "The learned potential OrbMol-v2 searched each molecule's shapes, conformers and spins. It sought the path from random guesses with the bonds half made, and by drawing the free molecules together, and followed each saddle down on both sides. Isomers of one complex are taken to interconvert freely.", "structures": "The lowest few forms of each molecule and the lowest path's saddles were relaxed in ωB97X-D3(BJ), in def2-TZVP with def2-SVP on C and H. So were that path's intermediates, and the reactants' complex and the deepest one where the potential binds them by over 34 kJ/mol, in one whole spin. That functional also gave the harmonic vibrations (by finite differences), the dipoles, the Mayer bond orders and the Hirshfeld charges, whose free atoms are spherical, spin-restricted Hartree–Fock ones.", "energies": "Single points on those structures in def2-TZVPD, with no counterpoise correction. ωB97M-V is the main method, and each molecule has the spin that is lowest in it. Open shells are unrestricted, and so is a singlet saddle, pair's complex or molecule with a partly filled d shell, where ωB97X-D3(BJ) finds that lower. Those states were tested for stability only in that functional, from which the others start. The d⁰ molecules of Cr, Ru and Os were tested too, unless a doubt says otherwise, but are taken as open shells only where all four functionals prefer that by 8 kJ/mol or more, since exact exchange favours it. Other singlet molecules are restricted and untested. r²SCAN has no exact exchange, and usually puts barriers too low. Spin–orbit coupling is left out, but for the levels of free O, OH and halogen atoms, which are from separate first-order PBE0 runs in our DFT code.", "thermal_terms": "Ideal gases at 1 bar, of rigid rotors with unscaled harmonic vibrations, each in one conformer. The entropy of modes under about 100 cm⁻¹ is damped by Grimme's formula. All the methods share these terms.", "rates": "Transition-state theory from the free reactants over each saddle, with Eckart's tunnelling. That is in series with their meeting, as hard spheres 5 Å across, and with the products' parting, by detailed balance with such a meeting (or for a single product, with its falling apart at kT/h). They're forward rates, in the limit of high pressure, with any complex in a steady state. An error of 10 kJ/mol changes one eightfold at 300 °C. The shared entropies' error can be tenfold too, and isn't in the spread."}, "known_errors": ["Against measurements on small molecules, ωB97M-V missed three of our five marks. Its reaction enthalpies are off by 7 kJ/mol on average (8%) in 27 cases with no transition metal, which passed, and by 20 (24%) in 14 with one, which missed. Its 16 rates of abstraction are off threefold on average, which passed. Its 12 other rates are off twentyfold, and their changes between like cases by 106%, which missed. The worst are its only two of transition metals: Ti(NMe2)4 with NH3 is ten million times too slow, for no known reason, and Fe(CO)4 with H2, which changes spin, 20,000 times too fast. Its 20 activation energies are off by 7 kJ/mol (42%), which missed. In that order CCSD(T), which lacks that Ti case, is off by 6%, 16%, elevenfold, eightfold and 21%. Four more cases have no calculated rate. Nearly all the rates are of silanes and germanes, and none is of Mo, W, Ru, Rh or Ir, nor of an exchange between centres, a silylation, an addition to an oxo or a transfer of O.", "In 47 random cases with a rate, most of them small, a separate search from other random starts gave one over ten times higher in 1 (2%), by 300,000 times, and over ten times lower in 2.", "DFT refines only the potential's lowest saddle for a stage, unless that fails. "], "molecules": {"SiH(N(CH3)2)3": {"spin": "singlet", "reacting_bonds": ["Si–N 1.72 Å, order 1.14"], "charges_e": ["Si +0.41"], "dipole_D": 1.03, "symmetry_number": 3}, "HBr": {"spin": "singlet", "reacting_bonds": ["H–Br 1.42 Å, order 0.99"], "dipole_D": 0.95, "symmetry_number": 1}, "SiHBr(N(CH3)2)2": {"spin": "singlet", "reacting_bonds": ["Si–Br 2.24 Å, order 1.07"], "charges_e": ["Si +0.38"], "dipole_D": 2.49, "symmetry_number": 1}, "HN(CH3)2": {"spin": "singlet", "reacting_bonds": ["H–N 1.01 Å, order 0.98"], "dipole_D": 1.07, "symmetry_number": 1}}, "reaction_enthalpy_at_298_K_kJ_mol": {"ωB97M-V": -35.0, "PW6B95-D3(BJ)": -41.2, "PBE0-D3(BJ)": -41.6, "r²SCAN-D4": -38.9, "range": "6.6 kJ/mol, 17% of their mean size", "signs": "agree"}, "of_which_zero_point_kJ_mol": 14.2, "reaction_entropy_at_298_K_J_mol_K": 37.4, "ωB97M-V_reaction_free_energy_at_1_bar_kJ_mol": {"100 °C": -49.1, "200 °C": -52.8, "300 °C": -56.4, "400 °C": -59.9}, "paths": [{"whole_spin": "singlet", "tries": 216, "path": "The lowest found. A lower one may exist.", "stages": [{"no_barrier": "On the potential the free reactants can fall together into an intermediate with no barrier. ωB97X-D3(BJ) single points at 20 places on that approach, from +4 to -70 kJ/mol over those molecules in their lowest spins, show none over 4 kJ/mol, though one between two of them wouldn't show, and that functional and basis tend to bind more than ωB97M-V does."}, {"saddle_between": "an intermediate that of the reacting bonds has only the old Si–N and the new H–N and the products' complex, by descents on the potential, whose saddle is like this one", "imaginary_mode_cm-1": "50i", "enthalpy_over_the_free_reactants_at_298_K_kJ_mol": {"ωB97M-V": -19.9, "PW6B95-D3(BJ)": -23.2, "PBE0-D3(BJ)": -26.2, "r²SCAN-D4": -22.6, "range": "6.3 kJ/mol, 27% of their mean size", "signs": "agree"}, "of_which_zero_point_kJ_mol": 24.3, "entropy_at_298_K_J_mol_K": -158.7, "parting": ["Si–N 1.98 Å, order 0.68", "H–Br 2.35 Å, order 0.09"], "forming": ["Si–Br 2.63 Å, order 0.63", "H–N 1.02 Å, order 0.90"], "charge_on_the_first_reactants_atoms_e": 0.21, "structure_Å": "C 0.00 0.00 0.00; H -0.75 -0.64 0.49; H 1.00 -0.34 0.33; H -0.06 -0.16 -1.09; N -0.21 1.39 0.36; C 0.81 2.27 -0.17; H 0.66 3.29 0.22; H 0.79 2.33 -1.27; H 1.80 1.92 0.15; Si -1.70 1.92 1.03; H -1.98 0.61 1.72; N -3.62 1.86 0.59; C -4.45 1.67 1.80; H -5.51 1.55 1.53; H -4.32 2.54 2.46; H -4.09 0.77 2.33; C -3.84 0.80 -0.41; H -3.24 1.03 -1.30; H -3.52 -0.16 0.01; H -4.90 0.74 -0.69; N -1.60 3.08 2.30; C -0.68 2.77 3.37; H 0.24 3.39 3.32; H -1.14 2.94 4.36; H -0.37 1.71 3.32; C -2.07 4.45 2.32; H -1.25 5.17 2.14; H -2.51 4.68 3.30; H -2.82 4.62 1.54; Br -1.94 3.66 -0.93; H -3.82 2.75 0.14"}], "lowest_complexes_found": [{"what": "an intermediate that of the reacting bonds has only the old Si–N and the new H–N", "enthalpy_over_the_free_reactants_at_298_K_kJ_mol": {"ωB97M-V": -58.0, "PW6B95-D3(BJ)": -55.1, "PBE0-D3(BJ)": -65.6, "r²SCAN-D4": -64.3, "range": "10.5 kJ/mol, 17% of their mean size", "signs": "agree"}, "entropy_at_298_K_J_mol_K": -140.5, "parting": ["Si–N 1.84 Å, order 0.82", "H–Br 1.95 Å, order 0.49"], "forming": ["Si–Br 4.08 Å, order 0.04", "H–N 1.09 Å, order 0.68"], "charge_on_the_first_reactants_atoms_e": 0.46}]}], "rates": {"°C": [100, 200, 300, 400], "log10_rate_constant_cm3_per_molecule_and_s": {"ωB97M-V": [-11.9, -12.4, -12.7, -12.8], "PW6B95-D3(BJ)": [-11.5, -12.0, -12.4, -12.6], "PBE0-D3(BJ)": [-11.1, -11.7, -12.1, -12.3], "r²SCAN-D4": [-11.6, -12.1, -12.4, -12.6], "range": [0.8, 0.7, 0.6, 0.5]}, "ωB97M-V_log10_chance_per_collision": [-2.4, -2.9, -3.2, -3.4], "ωB97M-V_limited_at_300_°C_by": "a saddle", "ωB97M-V_tunnelling_factor_at_the_highest_saddle": [1.0, 1.0, 1.0, 1.0]}, "doubts": ["Some of these results are doubtful; see the notes after them."], "notes_on_the_results": {"doubts": ["Its highest saddle lies below the free reactants in electronic energy, where transition-state theory overstates the rate."]}, "run_times": ["search over shapes, conformers and spins, with the learned potential OrbMol-v2 (29 atoms): 83 s on 16 vCPUs (AMD EPYC).", "ωB97X-D3(BJ) relaxations and vibrations, and single points in four functionals, in PySCF (29 atoms): 1,733 s on 16 vCPUs (AMD EPYC).", "search over shapes, conformers and spins, with the learned potential OrbMol-v2, 3 runs (2 to 21 atoms): 14 to 104 s each on 4 vCPUs (AMD EPYC).", "ωB97X-D3(BJ) relaxations and vibrations, and single points in four functionals, in PySCF, 2 runs (2 to 10 atoms): 10 to 95 s each on 4 vCPUs (AMD EPYC).", "ωB97X-D3(BJ) relaxations and vibrations, and single points in four functionals, in PySCF (21 atoms): 1,515 s on 8 vCPUs (AMD EPYC).", "search for a reaction's path, with the learned potential OrbMol-v2, 2 runs (31 atoms): 2,666 to 3,993 s each on 16 vCPUs (AMD EPYC).", "ωB97X-D3(BJ) single points along a path, in PySCF (31 atoms): 1,520 s on 16 vCPUs (AMD EPYC).", "ωB97X-D3(BJ) saddle search and vibrations, and single points in four functionals, in PySCF (31 atoms): 3,121 s on 16 vCPUs (AMD EPYC).", "ωB97X-D3(BJ) relaxation of a complex, its vibrations, and single points in four functionals, in PySCF (31 atoms): 3,589 s on 16 vCPUs (AMD EPYC)."]}